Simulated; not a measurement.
{"material": "Fd-3m LaPt₂(111) on Pmc2₁ InGaN₂(010) [wurtzite (10-10)]", "family": "metals on semiconductors and insulators", "design": {"substrate": "InGaN2", "film": "LaPt2", "fit": 1}, "method": "One abrupt interface between two stoichiometric slabs in vacuum, at 0 K, with the film strained to the substrate. Indices are on the axes of each space group's standard setting. Each crystal was relaxed beforehand in r²SCAN+rVV10 in VASP. The learned potential PET-MAD ranked its faces and endings, and with D3 chose the arrangement, and but for magnetic metals and some other magnets set the film's thinning and inner displacements and each slab's far face, which DFT holds as they are. r²SCAN+rVV10 in our DFT code (PAW, 480 eV, dipole correction) relaxed up to 6 Å on each side of the interface, and the same atoms of each slab alone, for up to three pairs of endings. The values are those of the pair with the highest work of separation less the cost of its two cuts, which is the potential's less what the bare slabs gain in DFT. Band edges are those of the unstrained bulk crystals in HSE06, plus any spin–orbit shift from r²SCAN in VASP, lined up by the atoms' potentials in each slab's middle, and followed to the interface along any field there.", "check_against_measurements": {"summary": "The barriers were compared with published measurements on 249 pairs, whatever face was measured and with a pair's two barriers related by its measured gap, and were 0.45 eV off for electrons and 0.53 for holes (root mean square), with the largest misses on wide gaps. Their differences between two substrates under one metal beat predicting none, though for electrons only narrowly without the gaps of over 5 eV, but those between two metals on one substrate didn't: they were 0.44 eV off against 0.38, though 70% of those measured at 0.2 eV or more had the right sign. The works were compared with those of 62 pairs, mostly from liquid drops on ceramics or glass and then raised by 28% (the median by which the solid metals' calculated surface energies exceed their liquids' measured surface tensions), and were 0.76 J/m² too high on average, most of all on nitrides, SiC and diamond, and their differences were worse than predicting none (1.04 against 0.54 J/m²). The dipole is unchecked. Where two metals' barriers were calculated to differ by 0.65 eV or more, the measured difference was typically a third of that, so a ranking of metals is the calculation's, and may not hold in real contacts. The 25 electron barriers that were calculated at 0.6 eV or less, with 1.5 eV or more for holes, were 0.5 eV too low on average. About a fifth of the library was added after this comparison: most of its magnets, ordered alloys and semimetals, every crystal of over 24 atoms, and those with Pr, Nd or a noble gas. Eleven electron barriers with those metals, seven of them Cr's, were then 0.77 eV off, or 0.43 without Cr on BN, which was 2.2 eV too low. Three more were stopped unfinished.", "properties": {"electron barrier": {"bar": "missed, with an error in a change of substrate of 0.63 eV, against a bar of 0.40 and 1.31 for predicting no change", "least_change_taken_as_resolved": "0.65 eV"}, "hole barrier": {"bar": "missed, with an error in a change of substrate of 0.80 eV, against a bar of 0.40 and 1.71 for predicting no change", "least_change_taken_as_resolved": "0.8 eV"}}, "failed": {"a barrier's change between two metals on one substrate": "an error of 0.44 eV, against a bar of 0.40 and 0.38 for predicting no change", "work of separation": "an error in a change of 1.04 J/m², against a bar of 0.45 and 0.54 for predicting no change"}}, "warnings": ["InGaN₂ is a small ordered cell, which stands for a crystal whose mixed atoms are usually disordered. Its gap and band edges may differ from a random one's by a few tenths of an eV.", "Nothing tests whether the two crystals would react, or whether this interface could be grown. Other faces, endings or oxygen contents can give very different values."], "caution": "Some of these results are doubtful; see the notes after them.", "substrate": {"formula": "InGaN2", "space_group": "Pmc2_1", "lattice_lengths_A": [3.341, 5.848, 5.45], "face": "(010)", "cells_in_the_ending": 1, "outer_planes_before_relaxing": "InN, GaN at 1.0 Å, GaN at 2.8 Å", "hse06_gap_eV": 1.59, "r2scan_rvv10_gap_without_spin_orbit_coupling_eV": 0.82, "spin_orbit_coupling_included": true, "bare_ionisation_energy_eV": 5.82, "bare_electron_affinity_eV": 4.23}, "film": {"formula": "LaPt2", "space_group": "Fd-3m", "lattice_lengths_A": [7.801, 7.801, 7.801], "face": "(111)", "cells_in_the_ending": 1, "outer_planes_before_relaxing": "Pt, La at 0.6 Å, Pt₃ at 2.3 Å", "note": "The lattice lengths are the unstrained crystal's, and the bare levels the strained film's.", "bare_work_function_eV": 3.44}, "fit": "2 cells of LaPt₂(111) on 3 of InGaN₂(010), with [10-1] along [001], in 54.6 Å² and 132 atoms; the film is strained by +4.9% and −1.2% in the plane and −1.4% along its normal", "values": {"electron_barrier_eV": 0.34, "hole_barrier_eV": 1.25, "work_of_separation_J_per_m2": 2.78, "shortest_distance_across_A": 2.12, "interface_dipole_eV": -1.12}, "standard_errors": {}, "definitions": {"electron_barrier_eV": "The substrate's conduction edge less the Fermi level.", "hole_barrier_eV": "The Fermi level less the substrate's valence edge.", "work_of_separation_J_per_m2": "The energy to part the interface into two relaxed slabs, with the film still strained.", "shortest_distance_across_A": "The shortest distance between an atom of the substrate and one of the film.", "interface_dipole_eV": "How far joining raises the film's levels against the substrate's, from where a common vacuum level puts them."}, "search": ["the learned potential PET-MAD, with D3's dispersion, relaxed 48 placings of 6 pairs of endings, and has a work of separation of 2.77 J/m² for this one", "InGaN₂ ends, before relaxing and in one cell of its face, in InN, GaN at 1.0 Å, GaN at 2.8 Å", "LaPt₂ ends, before relaxing and in one cell of its face, in Pt, La at 0.6 Å, Pt₃ at 2.3 Å", "InGaN₂'s indices are on its ordered cell's axes, and its (010) is the (10-10) face of its parent wurtzite"], "other_endings": ["in the same DFT with LaPt₂ ending in La, Pt at 0.6 Å, La at 1.1 Å, Pt₃ at 2.8 Å, which ranks 0.26 J/m² behind: electron barrier −0.03 eV, hole barrier 1.62 eV, dipole −0.80 eV and work of separation 2.56 J/m² (its joined cell's furthest atom, of La, moved 1.29 Å; less sure, for charge in r²SCAN's own bands, a negative barrier and a rearranged joined cell)", "in the same DFT with InGaN₂ ending in GaN, InN at 1.0 Å, which ranks 0.47 J/m² behind: electron barrier −0.19 eV, hole barrier 1.78 eV, dipole −1.34 eV and work of separation 2.35 J/m² (its joined cell's furthest atom, of La, moved 1.91 Å; less sure, for charge in r²SCAN's own bands, a negative barrier, a rearranged joined cell and a rearranged bare slab)"], "bonding": "shortest distance across 2.12 Å (Pt–N, the film's atom first); contacts within 1.17 times their covalent radii and 0.7 Å of both atoms' shortest: Pt–N 1.8 per nm² at 2.12 Å, La–N 3.7 per nm² at 2.26–2.29 Å, Pt–In 3.7 per nm² at 2.70–2.72 Å", "structure": {"cell_A": [[0.0, 5.45, 0.0], [-10.023, 0.0, 0.0], [0.0, 0.0, 50.4]], "symbols": "In N Ga N N Ga N In In N Ga N N Ga N In In N Ga N N Ga N In In N Ga N N Ga N In In N Ga N N Ga N In In N Ga N N Ga N In In N Ga N N Ga N In In N Ga N N Ga N In In N Ga N N Ga N In In N Ga N N Ga N In In N Ga N N Ga N In In N Ga N N Ga N In La Pt Pt Pt La Pt La Pt Pt Pt La Pt La Pt Pt Pt La Pt La Pt Pt Pt La Pt La Pt Pt Pt La Pt La Pt Pt Pt La Pt", "substrate_atoms": 96, "positions_from_the_learned_potential_A": [[-6.68, 5.25, 7.48], [-6.68, 3.22, 7.26], [-5.01, 2.71, 8.09], [-5.01, 0.78, 8.3], [-5.01, 3.5, 9.95], [-5.01, 5.43, 10.12], [-6.68, 0.57, 10.97], [-6.68, 2.74, 11.02], [-6.68, 5.45, 13.05], [-6.68, 3.28, 13.12], [-5.01, 2.72, 14.03], [-5.01, 0.77, 14.13], [-5.01, 3.5, 15.8], [-5.01, 5.44, 15.9], [-6.68, 0.55, 16.81], [-6.68, 2.72, 16.88], [-6.68, 5.45, 18.9], [-6.68, 3.28, 18.97], [-5.01, 2.72, 19.88], [-5.01, 0.77, 19.98], [-5.01, 3.5, 21.65], [-5.01, 5.44, 21.75], [-6.68, 0.55, 22.66], [-6.68, 2.72, 22.73], [-6.7, 0.0, 24.74], [-6.71, 3.28, 24.8], [-5.0, 2.73, 25.62], [-5.0, 0.8, 25.74], [-4.99, 3.56, 27.32], [-4.99, 0.02, 27.51], [-6.68, 0.57, 28.37], [-6.57, 2.76, 28.53], [-3.34, 5.25, 7.48], [-3.34, 3.22, 7.26], [-1.67, 2.71, 8.09], [-1.67, 0.78, 8.3], [-1.67, 3.5, 9.95], [-1.67, 5.43, 10.12], [-3.34, 0.57, 10.97], [-3.34, 2.74, 11.02], [-3.34, 5.45, 13.05], [-3.34, 3.28, 13.12], [-1.67, 2.72, 14.03], [-1.67, 0.77, 14.13], [-1.67, 3.5, 15.8], [-1.67, 5.44, 15.9], [-3.34, 0.55, 16.81], [-3.34, 2.72, 16.88], [-3.34, 5.45, 18.9], [-3.34, 3.28, 18.97], [-1.67, 2.72, 19.88], [-1.67, 0.77, 19.98], [-1.67, 3.5, 21.65], [-1.67, 5.44, 21.75], [-3.34, 0.55, 22.66], [-3.34, 2.72, 22.73], [-3.31, 5.45, 24.74], [-3.29, 3.28, 24.8], [-1.66, 2.72, 25.78], [-1.66, 0.78, 25.86], [-1.68, 3.51, 27.58], [-1.65, 0.02, 27.64], [-3.35, 0.56, 28.5], [-3.45, 2.79, 28.6], [-0.0, 5.25, 7.48], [-10.02, 3.22, 7.26], [-8.35, 2.71, 8.09], [-8.35, 0.78, 8.3], [-8.35, 3.5, 9.95], [-8.35, 5.43, 10.12], [-10.02, 0.57, 10.97], [-10.02, 2.74, 11.02], [0.0, 5.45, 13.05], [0.0, 3.28, 13.12], [-8.35, 2.72, 14.03], [-8.35, 0.77, 14.13], [-8.35, 3.5, 15.8], [-8.35, 5.44, 15.9], [0.0, 0.55, 16.81], [0.0, 2.72, 16.88], [0.0, 5.45, 18.9], [0.0, 3.28, 18.97], [-8.35, 2.72, 19.88], [-8.35, 0.77, 19.98], [-8.35, 3.5, 21.65], [-8.35, 5.44, 21.75], [0.0, 0.55, 22.66], [0.0, 2.72, 22.73], [-0.02, 5.45, 24.74], [-0.01, 3.28, 24.84], [-8.37, 2.73, 25.75], [-8.38, 0.79, 25.8], [-8.36, 3.51, 27.57], [-8.4, 0.03, 27.56], [-10.01, 0.61, 28.62], [-0.01, 2.89, 28.83], [-6.95, 0.02, 43.14], [-9.53, 4.11, 41.68], [-9.53, 1.36, 41.68], [-6.98, 2.73, 41.68], [-7.01, 0.01, 39.91], [-8.64, 2.73, 39.47], [-0.25, 0.01, 38.94], [-7.75, 1.37, 37.26], [-7.76, 4.09, 37.26], [-0.24, 2.72, 37.25], [-0.13, 5.43, 35.56], [-6.95, 0.04, 35.07], [-8.51, 2.69, 33.75], [-5.86, 4.09, 33.06], [-5.82, 1.34, 32.91], [-8.67, 5.4, 32.95], [-7.06, 5.4, 30.52], [-0.06, 5.15, 30.54], [-1.94, 2.75, 43.14], [-4.52, 1.39, 41.68], [-4.52, 4.08, 41.68], [-1.97, 0.0, 41.68], [-2.0, 2.73, 39.91], [-3.62, 0.0, 39.47], [-5.26, 2.73, 38.94], [-2.74, 4.09, 37.26], [-2.75, 1.37, 37.26], [-5.25, 5.45, 37.25], [-5.34, 2.71, 35.6], [-1.82, 2.71, 35.06], [-3.42, 5.44, 34.43], [-1.07, 1.29, 32.8], [-1.05, 4.03, 32.78], [-3.43, 2.71, 32.85], [-3.15, 0.11, 30.77], [-5.07, 2.97, 30.76]], "relaxed_positions_A": [[-6.68, 5.25, 7.48], [-6.68, 3.22, 7.26], [-5.01, 2.71, 8.09], [-5.01, 0.78, 8.3], [-5.01, 3.5, 9.95], [-5.01, 5.43, 10.12], [-6.68, 0.57, 10.97], [-6.68, 2.74, 11.02], [-6.68, 5.45, 13.05], [-6.68, 3.28, 13.12], [-5.01, 2.72, 14.03], [-5.01, 0.77, 14.13], [-5.01, 3.5, 15.8], [-5.01, 5.44, 15.9], [-6.68, 0.55, 16.81], [-6.68, 2.72, 16.88], [-6.68, 5.45, 18.9], [-6.68, 3.28, 18.97], [-5.01, 2.72, 19.88], [-5.01, 0.77, 19.98], [-5.01, 3.5, 21.65], [-5.01, 5.44, 21.75], [-6.68, 0.55, 22.66], [-6.68, 2.72, 22.73], [-6.69, 0.0, 24.75], [-6.72, 3.28, 24.8], [-5.0, 2.73, 25.64], [-5.0, 0.79, 25.76], [-5.0, 3.54, 27.34], [-5.0, 0.01, 27.53], [-6.69, 0.57, 28.39], [-6.6, 2.77, 28.55], [-3.34, 5.25, 7.48], [-3.34, 3.22, 7.26], [-1.67, 2.71, 8.09], [-1.67, 0.78, 8.3], [-1.67, 3.5, 9.95], [-1.67, 5.43, 10.12], [-3.34, 0.57, 10.97], [-3.34, 2.74, 11.02], [-3.34, 5.45, 13.05], [-3.34, 3.28, 13.12], [-1.67, 2.72, 14.03], [-1.67, 0.77, 14.13], [-1.67, 3.5, 15.8], [-1.67, 5.44, 15.9], [-3.34, 0.55, 16.81], [-3.34, 2.72, 16.88], [-3.34, 5.45, 18.9], [-3.34, 3.28, 18.97], [-1.67, 2.72, 19.88], [-1.67, 0.77, 19.98], [-1.67, 3.5, 21.65], [-1.67, 5.44, 21.75], [-3.34, 0.55, 22.66], [-3.34, 2.72, 22.73], [-3.31, 5.45, 24.75], [-3.3, 3.28, 24.8], [-1.66, 2.72, 25.79], [-1.66, 0.77, 25.87], [-1.68, 3.5, 27.6], [-1.65, 0.02, 27.64], [-3.35, 0.54, 28.54], [-3.45, 2.78, 28.61], [-0.0, 5.25, 7.48], [-10.02, 3.22, 7.26], [-8.35, 2.71, 8.09], [-8.35, 0.78, 8.3], [-8.35, 3.5, 9.95], [-8.35, 5.43, 10.12], [-10.02, 0.57, 10.97], [-10.02, 2.74, 11.02], [0.0, 5.45, 13.05], [0.0, 3.28, 13.12], [-8.35, 2.72, 14.03], [-8.35, 0.77, 14.13], [-8.35, 3.5, 15.8], [-8.35, 5.44, 15.9], [0.0, 0.55, 16.81], [0.0, 2.72, 16.88], [0.0, 5.45, 18.9], [0.0, 3.28, 18.97], [-8.35, 2.72, 19.88], [-8.35, 0.77, 19.98], [-8.35, 3.5, 21.65], [-8.35, 5.44, 21.75], [0.0, 0.55, 22.66], [0.0, 2.72, 22.73], [-0.02, 5.45, 24.74], [-0.01, 3.28, 24.84], [-8.37, 2.73, 25.75], [-8.38, 0.79, 25.8], [-8.37, 3.51, 27.55], [-8.4, 0.02, 27.56], [-10.01, 0.63, 28.6], [0.0, 2.87, 28.84], [-6.92, 0.01, 43.13], [-9.5, 4.1, 41.67], [-9.5, 1.35, 41.67], [-6.95, 2.72, 41.66], [-6.98, 0.0, 39.9], [-8.6, 2.72, 39.46], [-0.22, -0.0, 38.93], [-7.72, 1.36, 37.25], [-7.73, 4.09, 37.25], [-0.21, 2.72, 37.24], [-0.15, 5.42, 35.57], [-6.92, 0.03, 35.06], [-8.53, 2.68, 33.97], [-5.86, 4.08, 33.05], [-5.82, 1.35, 32.95], [-8.68, 5.38, 32.96], [-7.09, 5.46, 30.55], [-0.08, 5.19, 30.53], [-1.91, 2.74, 43.13], [-4.49, 1.38, 41.67], [-4.49, 4.08, 41.67], [-1.94, -0.0, 41.66], [-1.97, 2.73, 39.9], [-3.59, -0.0, 39.46], [-5.23, 2.72, 38.93], [-2.71, 4.09, 37.25], [-2.72, 1.36, 37.25], [-5.22, 5.44, 37.24], [-5.27, 2.72, 35.61], [-1.84, 2.73, 35.04], [-3.39, 5.44, 34.38], [-1.04, 1.29, 32.8], [-1.03, 4.01, 32.76], [-3.41, 2.7, 32.83], [-3.15, 0.1, 30.77], [-5.08, 2.92, 30.78]], "largest_force_eV_per_A": 0.018}, "notes_on_the_results": {"known_limit": "Under InGaN₂(010), the ordered cell's planes have unlike shares of its two mixed elements, where a random alloy's are alike. So the bare levels and the values there belong to that ordering and ending, and needn't be the alloy's. Against measurements of liquid metals on crystals with a gap, this method's works of separation did worse than predicting no change. They are those of ideal, clean faces, and can be many times the measured ones, above all on diamond, SiC and nitrides.", "warnings": ["The joined cell has rearranged, moving an atom of La in LaPt₂ by 3.2 Å, and another search could end elsewhere.", "Alone, the slab of LaPt₂ has rearranged, moving an atom of La by 3.3 Å, much as in the joined cell. Its bare levels are that slab's, and the work is measured against it."]}, "run_times": ["structure search with the learned potential PET-MAD and D3 (132 atoms): 295 s on 16 vCPUs (AMD EPYC).", "r²SCAN+rVV10 potentials and edges of a bulk crystal in our DFT code (8 atoms): 4 s on 16 vCPUs (AMD EPYC).", "HSE06 band edges of a bulk crystal in our DFT code (8 atoms): 22 s on 16 vCPUs (AMD EPYC).", "r²SCAN+rVV10 relaxation of a slab in our DFT code, 6 runs (36 to 132 atoms): 113 to 488 s each on 16 vCPUs (AMD EPYC, Intel Xeon).", "r²SCAN+rVV10 single point of a slab in our DFT code, 6 runs (36 to 132 atoms): 46 to 365 s each on 16 vCPUs (AMD EPYC, Intel Xeon).", "r²SCAN+rVV10 relaxation of a slab in our DFT code (36 atoms): 215 s on 16 vCPUs (Intel Xeon).", "r²SCAN+rVV10 single point of a slab in our DFT code (36 atoms): 233 s on 16 vCPUs (Intel Xeon)."]}